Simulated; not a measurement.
{"material": "P6/mmm TiB₂(10-12) on I-42m Ag₂BaGeS₄(001)", "family": "metals on semiconductors and insulators", "design": {"substrate": "Ag2BaGeS4", "film": "TiB2", "fit": 1}, "method": "One abrupt interface between two stoichiometric slabs in vacuum, at 0 K, with the film strained to the substrate. Indices are on the axes of each space group's standard setting. Each crystal was relaxed beforehand in r²SCAN+rVV10 in VASP. The learned potential PET-MAD ranked its faces and endings, and with D3 chose the arrangement, and but for magnetic metals and some other magnets set the film's thinning and inner displacements and each slab's far face, which DFT holds as they are. r²SCAN+rVV10 in our DFT code (PAW, 480 eV, dipole correction) relaxed up to 6 Å on each side of the interface, and the same atoms of each slab alone, for up to three pairs of endings. The values are those of the pair with the highest work of separation less the cost of its two cuts, which is the potential's less what the bare slabs gain in DFT. Band edges are those of the unstrained bulk crystals in HSE06, plus any spin–orbit shift from r²SCAN in VASP, lined up by the atoms' potentials in each slab's middle, and followed to the interface along any field there.", "check_against_measurements": {"summary": "The barriers were compared with published measurements on 249 pairs, whatever face was measured and with a pair's two barriers related by its measured gap, and were 0.45 eV off for electrons and 0.53 for holes (root mean square), with the largest misses on wide gaps. Their differences between two substrates under one metal beat predicting none, though for electrons only narrowly without the gaps of over 5 eV, but those between two metals on one substrate didn't: they were 0.44 eV off against 0.38, though 70% of those measured at 0.2 eV or more had the right sign. The works were compared with those of 62 pairs, mostly from liquid drops on ceramics or glass and then raised by 28% (the median by which the solid metals' calculated surface energies exceed their liquids' measured surface tensions), and were 0.76 J/m² too high on average, most of all on nitrides, SiC and diamond, and their differences were worse than predicting none (1.04 against 0.54 J/m²). The dipole is unchecked. Where two metals' barriers were calculated to differ by 0.65 eV or more, the measured difference was typically a third of that, so a ranking of metals is the calculation's, and may not hold in real contacts. The 25 electron barriers that were calculated at 0.6 eV or less, with 1.5 eV or more for holes, were 0.5 eV too low on average. About a fifth of the library was added after this comparison: most of its magnets, ordered alloys and semimetals, every crystal of over 24 atoms, and those with Pr, Nd or a noble gas. Eleven electron barriers with those metals, seven of them Cr's, were then 0.77 eV off, or 0.43 without Cr on BN, which was 2.2 eV too low. Three more were stopped unfinished.", "properties": {"electron barrier": {"bar": "missed, with an error in a change of substrate of 0.63 eV, against a bar of 0.40 and 1.31 for predicting no change", "least_change_taken_as_resolved": "0.65 eV"}, "hole barrier": {"bar": "missed, with an error in a change of substrate of 0.80 eV, against a bar of 0.40 and 1.71 for predicting no change", "least_change_taken_as_resolved": "0.8 eV"}}, "failed": {"a barrier's change between two metals on one substrate": "an error of 0.44 eV, against a bar of 0.40 and 0.38 for predicting no change", "work of separation": "an error in a change of 1.04 J/m², against a bar of 0.45 and 0.54 for predicting no change"}}, "known_limit": "Against measurements of liquid metals on crystals with a gap, this method's works of separation did worse than predicting no change. They are those of ideal, clean faces, and can be many times the measured ones, above all on diamond, SiC and nitrides. Our DFT code often warns that a k-mesh, which is shifted off Γ, lacks the crystal's symmetry. For 107 bulk crystals with that warning, the HSE06 gaps were within 0.1 eV of VASP's. Its effect on the slabs is untested.", "warnings": ["Nothing tests how far the two crystals would react in time, or whether this interface could be grown. Other faces, endings or oxygen contents can give very different values."], "caution": "Some of these results are doubtful; see the notes after them.", "substrate": {"formula": "Ag2BaGeS4", "space_group": "I-42m", "lattice_lengths_A": [6.813, 6.813, 8.001], "face": "(001)", "cells_in_the_ending": 1, "outer_planes_before_relaxing": "Ag, S₂ at 0.7 Å, BaGe at 2.0 Å (the cut goes through a plane of Ag₂, and leaves it partly filled, with Ag)", "on_the_relaxed_bare_face": "each element's outermost atom lies at a depth of 0.0 Å for S, 0.1 Å for Ag, 1.2 Å for Ge and 1.4 Å for Ba", "hse06_gap_eV": 1.63, "r2scan_rvv10_gap_without_spin_orbit_coupling_eV": 0.98, "spin_orbit_coupling_included": true, "bare_ionisation_energy_eV": 5.38, "bare_electron_affinity_eV": 3.75}, "film": {"formula": "TiB2", "space_group": "P6/mmm", "lattice_lengths_A": [3.026, 3.026, 3.219], "face": "(10-12)", "cells_in_the_ending": 1, "outer_planes_before_relaxing": "Ti, B at 0.5 Å, B at 0.9 Å, Ti at 1.4 Å", "on_the_relaxed_bare_face": "each element's outermost atom lies at a depth of 0.0 Å for Ti and 0.4 Å for B", "note": "The lattice lengths are the unstrained crystal's, and the bare levels the strained film's.", "bare_work_function_eV": 3.43}, "fit": "5 cells of TiB₂(10-12) on 2 of Ag₂BaGeS₄(001), with [4-2-2-3] along [010], in 92.8 Å² and 216 atoms; the film is strained by +0.7% and −0.9% in the plane and +0.2% along its normal", "values": {"electron_barrier_eV": 0.97, "hole_barrier_eV": 0.66, "work_of_separation_J_per_m2": 2.32, "shortest_distance_across_A": 1.87, "interface_dipole_eV": -1.29}, "standard_errors": {}, "definitions": {"electron_barrier_eV": "The substrate's conduction edge less the Fermi level.", "hole_barrier_eV": "The Fermi level less the substrate's valence edge.", "work_of_separation_J_per_m2": "The energy to part the interface into two relaxed slabs, with the film still strained.", "shortest_distance_across_A": "The shortest distance between an atom of the substrate and one of the film.", "interface_dipole_eV": "How far joining raises the film's levels against the substrate's, from where a common vacuum level puts them."}, "search": ["the learned potential PET-MAD, with D3's dispersion, relaxed 32 placings of 2 pairs of endings, and has a work of separation of 2.44 J/m² for this one", "Ag₂BaGeS₄ ends, before relaxing and in one cell of its face, in Ag, S₂ at 0.7 Å, BaGe at 2.0 Å (the cut goes through a plane of Ag₂, and leaves it partly filled, with Ag)", "TiB₂ ends, before relaxing and in one cell of its face, in Ti, B at 0.5 Å, B at 0.9 Å, Ti at 1.4 Å"], "other_endings": ["in the same DFT with TiB₂ ending in B, B at 0.5 Å, Ti at 0.9 Å, B at 1.4 Å, which ranks 1.04 J/m² behind: electron barrier 1.04 eV, hole barrier 0.58 eV, dipole +0.35 eV and work of separation 1.30 J/m², with a bare work function of 5.14 eV for TiB₂ and B–S nearest across (its joined cell's furthest atom, of S, moved 3.94 Å; less sure, for a rearranged joined cell and the start of a reaction or of mixing)"], "bonding": "shortest distance across 1.87 Å (B–S, the film's atom first); contacts within 1.17 times their covalent radii and 0.7 Å of both atoms' shortest: B–S 1.1 per nm² at 1.87 Å, B–Ag 2.2 per nm² at 2.16–2.29 Å, Ti–S 9.7 per nm² at 2.31–2.57 Å, Ti–Ag 2.2 per nm² at 2.81–2.92 Å", "structure": {"cell_A": [[6.813, 0.0, 0.0], [0.0, 13.625, 0.0], [0.0, 0.0, 48.0]], "symbols": "Ag S S Ba Ge S S Ag Ag S S Ba Ge S S Ag Ag S S Ba Ge S S Ag Ag S S Ba Ge S S Ag Ag S S Ba Ge S S Ag Ag S S Ba Ge S S Ag Ag S S Ba Ge S S Ag Ag S S Ba Ge S S Ag Ag S S Ba Ge S S Ag Ag S S Ba Ge S S Ag Ag S S Ba Ge S S Ag Ag S S Ba Ge S S Ag B B Ti B B Ti B B Ti B B Ti B B Ti B B Ti B B Ti B B Ti B B Ti B B Ti B B Ti B B Ti B B Ti B B Ti B B Ti B B Ti B B Ti B B Ti B B Ti B B Ti B B Ti B B Ti B B Ti B B Ti B B Ti B B Ti B B Ti B B Ti B B Ti B B Ti B B Ti B B Ti B B Ti B B Ti B B Ti B B Ti B B Ti B B Ti B B Ti B B Ti", "substrate_atoms": 96, "positions_from_the_learned_potential_A": [[6.8, 3.42, 6.71], [5.54, 5.43, 6.61], [1.26, 1.41, 6.62], [3.41, 3.41, 8.05], [6.81, 0.01, 7.79], [5.5, 1.25, 9.12], [1.31, 5.57, 9.1], [3.4, 0.0, 9.92], [6.81, 3.41, 9.81], [2.09, 2.12, 10.69], [4.72, 4.7, 10.69], [0.0, 0.0, 11.92], [3.41, 3.41, 11.92], [2.11, 4.7, 13.17], [4.7, 2.11, 13.17], [0.0, 3.41, 13.92], [3.41, 0.0, 13.92], [5.52, 5.52, 14.67], [1.29, 1.29, 14.67], [3.41, 3.41, 15.92], [0.0, 0.0, 15.92], [5.52, 1.29, 17.17], [1.29, 5.52, 17.17], [3.41, 0.0, 17.92], [0.0, 3.41, 17.92], [2.11, 2.11, 18.67], [4.7, 4.7, 18.67], [0.0, 0.0, 19.92], [3.41, 3.41, 19.92], [2.11, 4.7, 21.17], [4.7, 2.11, 21.17], [0.0, 3.41, 21.92], [3.41, 0.0, 21.92], [5.52, 5.52, 22.67], [1.29, 1.29, 22.67], [3.41, 3.41, 23.92], [0.0, 0.0, 23.92], [5.47, 1.27, 25.18], [1.35, 5.43, 25.03], [3.3, 0.1, 26.15], [0.08, 3.27, 26.0], [2.08, 2.12, 27.21], [4.73, 4.74, 26.39], [6.55, 0.08, 28.03], [3.21, 4.11, 28.01], [3.54, 5.83, 30.49], [5.04, 3.13, 29.21], [1.77, 2.4, 29.87], [6.8, 10.23, 6.71], [5.54, 12.24, 6.61], [1.26, 8.23, 6.62], [3.41, 10.22, 8.05], [6.81, 6.82, 7.79], [5.5, 8.07, 9.12], [1.31, 12.38, 9.1], [3.4, 6.81, 9.92], [6.81, 10.23, 9.81], [2.09, 8.93, 10.69], [4.72, 11.51, 10.69], [0.0, 6.81, 11.92], [3.41, 10.22, 11.92], [2.11, 11.51, 13.17], [4.7, 8.93, 13.17], [0.0, 10.22, 13.92], [3.41, 6.81, 13.92], [5.52, 12.33, 14.67], [1.29, 8.11, 14.67], [3.41, 10.22, 15.92], [0.0, 6.81, 15.92], [5.52, 8.11, 17.17], [1.29, 12.33, 17.17], [3.41, 6.81, 17.92], [0.0, 10.22, 17.92], [2.11, 8.93, 18.67], [4.7, 11.51, 18.67], [0.0, 6.81, 19.92], [3.41, 10.22, 19.92], [2.11, 11.51, 21.17], [4.7, 8.93, 21.17], [0.0, 10.22, 21.92], [3.41, 6.81, 21.92], [5.52, 12.33, 22.67], [1.29, 8.11, 22.67], [3.41, 10.22, 23.92], [0.0, 6.81, 23.92], [5.61, 8.15, 25.21], [1.27, 12.39, 25.25], [3.43, 6.9, 25.83], [6.78, 10.3, 26.1], [2.14, 8.97, 26.61], [4.62, 11.54, 26.81], [0.22, 6.5, 27.6], [3.42, 10.12, 28.12], [1.96, 11.78, 29.22], [0.24, 8.94, 29.42], [4.66, 8.8, 29.89], [3.9, 5.55, 41.39], [3.9, 3.84, 41.11], [1.94, 4.82, 40.69], [6.64, 5.88, 40.28], [6.62, 4.18, 39.84], [3.23, 2.47, 39.29], [2.49, 6.25, 38.86], [2.48, 4.55, 38.41], [0.42, 5.58, 37.96], [3.8, 3.89, 37.49], [3.78, 2.2, 37.04], [1.71, 3.23, 36.59], [1.01, 6.99, 36.13], [0.99, 5.3, 35.67], [4.37, 3.6, 35.21], [2.31, 4.64, 34.74], [2.29, 2.94, 34.31], [0.22, 3.97, 33.85], [4.97, 5.0, 33.38], [6.31, 6.03, 32.91], [2.87, 4.34, 32.48], [0.82, 5.36, 31.89], [0.82, 3.66, 31.6], [5.55, 4.64, 31.16], [5.26, 8.27, 41.39], [5.26, 6.57, 41.11], [3.3, 7.55, 40.69], [1.19, 8.6, 40.28], [1.17, 6.91, 39.84], [4.6, 5.19, 39.29], [3.85, 8.97, 38.86], [3.84, 7.28, 38.41], [1.78, 8.31, 37.96], [5.16, 6.62, 37.49], [5.14, 4.92, 37.04], [3.07, 5.96, 36.59], [2.37, 9.71, 36.13], [2.34, 8.02, 35.68], [5.74, 6.33, 35.2], [3.66, 7.36, 34.76], [3.65, 5.67, 34.3], [1.58, 6.7, 33.85], [6.32, 7.74, 33.4], [0.85, 8.77, 32.93], [4.25, 7.11, 32.49], [2.18, 8.11, 32.01], [2.13, 6.44, 31.58], [0.13, 7.48, 31.23], [6.62, 11.0, 41.39], [6.63, 9.29, 41.11], [4.66, 10.27, 40.69], [2.55, 11.33, 40.28], [2.53, 9.63, 39.84], [5.96, 7.92, 39.29], [5.22, 11.7, 38.86], [5.2, 10.0, 38.41], [3.14, 11.03, 37.96], [6.53, 9.34, 37.49], [6.51, 7.65, 37.04], [4.44, 8.68, 36.59], [3.73, 12.44, 36.13], [3.71, 10.75, 35.68], [0.29, 9.06, 35.22], [5.03, 10.09, 34.76], [5.01, 8.4, 34.33], [2.93, 9.44, 33.87], [0.87, 10.47, 33.36], [2.21, 11.51, 32.9], [5.58, 9.83, 32.53], [3.58, 10.84, 31.98], [3.48, 9.16, 31.67], [1.51, 10.16, 31.11], [1.17, 0.1, 41.39], [1.18, 12.02, 41.11], [6.03, 13.0, 40.69], [3.91, 0.43, 40.28], [3.89, 12.36, 39.84], [0.51, 10.64, 39.29], [6.58, 0.8, 38.86], [6.57, 12.73, 38.41], [4.51, 0.13, 37.96], [1.08, 12.07, 37.49], [1.06, 10.37, 37.04], [5.8, 11.41, 36.59], [5.1, 1.54, 36.13], [5.07, 13.47, 35.68], [1.65, 11.78, 35.21], [6.39, 12.82, 34.76], [6.37, 11.12, 34.32], [4.29, 12.16, 33.87], [2.24, 13.19, 33.37], [3.59, 0.58, 32.92], [0.13, 12.54, 32.52], [4.95, 13.52, 31.86], [4.91, 11.84, 31.64], [2.85, 12.88, 31.15], [2.54, 2.82, 41.39], [2.54, 1.12, 41.11], [0.58, 2.1, 40.69], [5.27, 3.15, 40.28], [5.26, 1.46, 39.84], [1.87, 13.37, 39.29], [1.13, 3.52, 38.86], [1.12, 1.83, 38.41], [5.87, 2.86, 37.96], [2.44, 1.17, 37.49], [2.42, 13.1, 37.04], [0.35, 0.51, 36.59], [6.46, 4.26, 36.12], [6.44, 2.57, 35.68], [3.02, 0.88, 35.21], [0.94, 1.91, 34.76], [0.93, 0.22, 34.32], [5.67, 1.25, 33.86], [3.61, 2.28, 33.37], [4.95, 3.31, 32.92], [1.52, 1.61, 32.51], [6.32, 2.62, 31.99], [6.29, 0.94, 31.65], [4.28, 1.96, 31.17]], "relaxed_positions_A": [[6.8, 3.42, 6.71], [5.54, 5.43, 6.61], [1.26, 1.41, 6.62], [3.41, 3.41, 8.05], [6.81, 0.01, 7.79], [5.5, 1.25, 9.12], [1.31, 5.57, 9.1], [3.4, 0.0, 9.92], [6.81, 3.41, 9.81], [2.09, 2.12, 10.69], [4.72, 4.7, 10.69], [0.0, 0.0, 11.92], [3.41, 3.41, 11.92], [2.11, 4.7, 13.17], [4.7, 2.11, 13.17], [0.0, 3.41, 13.92], [3.41, 0.0, 13.92], [5.52, 5.52, 14.67], [1.29, 1.29, 14.67], [3.41, 3.41, 15.92], [0.0, 0.0, 15.92], [5.52, 1.29, 17.17], [1.29, 5.52, 17.17], [3.41, 0.0, 17.92], [0.0, 3.41, 17.92], [2.11, 2.11, 18.67], [4.7, 4.7, 18.67], [0.0, 0.0, 19.92], [3.41, 3.41, 19.92], [2.11, 4.7, 21.17], [4.7, 2.11, 21.17], [0.0, 3.41, 21.92], [3.41, 0.0, 21.92], [5.52, 5.52, 22.67], [1.29, 1.29, 22.67], [3.41, 3.41, 23.92], [0.0, 0.0, 23.92], [5.49, 1.29, 25.2], [1.37, 5.43, 25.01], [3.32, 0.1, 26.12], [0.15, 3.26, 25.99], [2.11, 2.11, 27.26], [4.76, 4.74, 26.36], [6.53, 0.07, 28.07], [3.24, 4.12, 27.98], [3.52, 5.82, 30.49], [5.05, 3.13, 29.21], [1.73, 2.53, 29.86], [6.8, 10.23, 6.71], [5.54, 12.24, 6.61], [1.26, 8.23, 6.62], [3.41, 10.22, 8.05], [6.81, 6.82, 7.79], [5.5, 8.07, 9.12], [1.31, 12.38, 9.1], [3.4, 6.81, 9.92], [6.81, 10.23, 9.81], [2.09, 8.93, 10.69], [4.72, 11.51, 10.69], [0.0, 6.81, 11.92], [3.41, 10.22, 11.92], [2.11, 11.51, 13.17], [4.7, 8.93, 13.17], [0.0, 10.22, 13.92], [3.41, 6.81, 13.92], [5.52, 12.33, 14.67], [1.29, 8.11, 14.67], [3.41, 10.22, 15.92], [0.0, 6.81, 15.92], [5.52, 8.11, 17.17], [1.29, 12.33, 17.17], [3.41, 6.81, 17.92], [0.0, 10.22, 17.92], [2.11, 8.93, 18.67], [4.7, 11.51, 18.67], [0.0, 6.81, 19.92], [3.41, 10.22, 19.92], [2.11, 11.51, 21.17], [4.7, 8.93, 21.17], [0.0, 10.22, 21.92], [3.41, 6.81, 21.92], [5.52, 12.33, 22.67], [1.29, 8.11, 22.67], [3.41, 10.22, 23.92], [0.0, 6.81, 23.92], [5.63, 8.14, 25.24], [1.29, 12.4, 25.24], [3.43, 6.91, 25.84], [6.77, 10.32, 26.05], [2.15, 8.97, 26.6], [4.62, 11.54, 26.78], [0.28, 6.45, 27.62], [3.44, 10.1, 28.11], [1.98, 11.77, 29.19], [0.23, 8.92, 29.39], [4.67, 8.81, 29.92], [3.88, 5.56, 41.41], [3.88, 3.85, 41.12], [1.92, 4.83, 40.71], [6.62, 5.89, 40.29], [6.6, 4.19, 39.86], [3.22, 2.48, 39.31], [2.47, 6.26, 38.88], [2.46, 4.56, 38.42], [0.4, 5.59, 37.97], [3.78, 3.9, 37.51], [3.76, 2.21, 37.05], [1.69, 3.24, 36.6], [1.0, 6.99, 36.14], [0.98, 5.3, 35.68], [4.36, 3.61, 35.21], [2.29, 4.64, 34.75], [2.28, 2.95, 34.31], [0.21, 3.98, 33.85], [4.97, 5.01, 33.38], [6.3, 6.05, 32.9], [2.86, 4.36, 32.49], [0.8, 5.37, 31.87], [0.8, 3.68, 31.6], [5.55, 4.64, 31.17], [5.24, 8.28, 41.41], [5.25, 6.58, 41.12], [3.28, 7.56, 40.71], [1.17, 8.61, 40.29], [1.15, 6.92, 39.86], [4.58, 5.2, 39.31], [3.84, 8.98, 38.88], [3.82, 7.29, 38.42], [1.76, 8.32, 37.97], [5.15, 6.62, 37.51], [5.13, 4.93, 37.05], [3.06, 5.97, 36.6], [2.36, 9.72, 36.14], [2.33, 8.03, 35.69], [5.73, 6.33, 35.21], [3.66, 7.37, 34.77], [3.64, 5.68, 34.3], [1.58, 6.71, 33.85], [6.31, 7.74, 33.4], [0.84, 8.79, 32.95], [4.24, 7.11, 32.51], [2.17, 8.12, 32.02], [2.11, 6.46, 31.55], [0.15, 7.52, 31.23], [6.61, 11.01, 41.41], [6.61, 9.3, 41.12], [4.65, 10.28, 40.71], [2.53, 11.34, 40.29], [2.51, 9.64, 39.86], [5.94, 7.93, 39.31], [5.2, 11.71, 38.88], [5.19, 10.01, 38.42], [3.13, 11.04, 37.97], [6.51, 9.35, 37.51], [6.49, 7.66, 37.05], [4.42, 8.69, 36.6], [3.72, 12.45, 36.14], [3.7, 10.76, 35.69], [0.27, 9.06, 35.22], [5.02, 10.1, 34.78], [5.0, 8.41, 34.33], [2.93, 9.45, 33.88], [0.86, 10.48, 33.36], [2.2, 11.51, 32.91], [5.57, 9.83, 32.54], [3.57, 10.83, 31.99], [3.46, 9.16, 31.68], [1.5, 10.16, 31.13], [1.16, 0.11, 41.41], [1.16, 12.03, 41.12], [6.01, 13.01, 40.71], [3.89, 0.44, 40.29], [3.88, 12.37, 39.86], [0.49, 10.65, 39.31], [6.56, 0.81, 38.88], [6.55, 12.74, 38.42], [4.49, 0.14, 37.97], [1.06, 12.07, 37.51], [1.04, 10.38, 37.05], [5.78, 11.42, 36.6], [5.08, 1.55, 36.13], [5.06, 13.48, 35.69], [1.63, 11.79, 35.21], [6.37, 12.82, 34.76], [6.36, 11.13, 34.32], [4.29, 12.16, 33.87], [2.23, 13.2, 33.36], [3.57, 0.59, 32.89], [0.11, 12.54, 32.52], [4.94, 13.53, 31.88], [4.89, 11.85, 31.65], [2.86, 12.83, 31.15], [2.52, 2.83, 41.41], [2.52, 1.13, 41.12], [0.56, 2.1, 40.71], [5.26, 3.16, 40.29], [5.24, 1.47, 39.86], [1.85, 13.38, 39.31], [1.11, 3.53, 38.88], [1.1, 1.84, 38.42], [5.85, 2.87, 37.97], [2.42, 1.17, 37.51], [2.4, 13.11, 37.05], [0.33, 0.52, 36.6], [6.45, 4.27, 36.13], [6.42, 2.58, 35.68], [3.0, 0.88, 35.21], [0.93, 1.92, 34.76], [0.91, 0.22, 34.31], [5.65, 1.25, 33.86], [3.59, 2.28, 33.36], [4.94, 3.32, 32.91], [1.5, 1.62, 32.51], [6.31, 2.62, 31.99], [6.27, 0.95, 31.63], [4.28, 1.97, 31.17]], "largest_force_eV_per_A": 0.047}, "notes_on_the_results": {"warnings": ["Ag₂BaGeS₄'s bare levels, and so the dipole, are those of its partly filled plane, and may be far from a real surface's. So may the line-up, where the crystals hardly bond.", "The joined cell has rearranged, moving an atom of Ag in Ag₂BaGeS₄ by 3.0 Å, and another search could end elsewhere.", "The crystals have begun to react or mix, and the values include that. These atoms have lost at least half of their shortest bonds to their own crystal, and are bonded to the other: 1 S of Ag₂BaGeS₄ (from Ge to B), 1 Ag of Ag₂BaGeS₄ (from S to B) and 1 S of Ag₂BaGeS₄ (from Ge to Ti)."]}, "run_times": ["structure search with the learned potential PET-MAD and D3 (216 atoms): 351 s on 16 vCPUs (Intel Xeon).", "r²SCAN+rVV10 potentials and edges of a bulk crystal in our DFT code (8 atoms): 5 s on 16 vCPUs (AMD EPYC).", "HSE06 band edges of a bulk crystal in our DFT code (8 atoms): 12 s on 16 vCPUs (AMD EPYC).", "r²SCAN+rVV10 relaxation of a slab in our DFT code, 5 runs (96 to 216 atoms): 83 to 1,653 s each on 16 vCPUs (AMD EPYC, Intel Xeon).", "r²SCAN+rVV10 single point of a slab in our DFT code, 2 runs (216 atoms): 513 to 631 s each on 60 vCPUs (AMD EPYC).", "r²SCAN+rVV10 single point of a slab in our DFT code, 3 runs (96 to 120 atoms): 86 to 182 s each on 16 vCPUs (AMD EPYC, Intel Xeon)."]}